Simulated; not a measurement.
{"material": "P4/mmm CoPt(101) on I4/mmm Ca₄As₂O(001)", "family": "metals on semiconductors and insulators", "design": {"substrate": "Ca4As2O", "film": "CoPt", "fit": 1}, "method": "One abrupt interface between two stoichiometric slabs in vacuum, at 0 K, with the film strained to the substrate. Indices are on the axes of each space group's standard setting. Each crystal was relaxed beforehand in r²SCAN+rVV10 in VASP. The learned potential PET-MAD ranked its faces and endings, and with D3 chose the arrangement, and but for magnetic metals and some other magnets set the film's thinning and inner displacements and each slab's far face, which DFT holds as they are. r²SCAN+rVV10 in our DFT code (PAW, 480 eV, dipole correction) relaxed up to 6 Å on each side of the interface, and the same atoms of each slab alone, for up to three pairs of endings. The values are those of the pair with the highest work of separation less the cost of its two cuts, which is the potential's less what the bare slabs gain in DFT. Band edges are those of the unstrained bulk crystals in HSE06, plus any spin–orbit shift from r²SCAN in VASP, lined up by the atoms' potentials in each slab's middle, and followed to the interface along any field there.", "check_against_measurements": {"summary": "The barriers were compared with published measurements on 249 pairs, whatever face was measured and with a pair's two barriers related by its measured gap, and were 0.45 eV off for electrons and 0.53 for holes (root mean square), with the largest misses on wide gaps. Their differences between two substrates under one metal beat predicting none, though for electrons only narrowly without the gaps of over 5 eV, but those between two metals on one substrate didn't: they were 0.44 eV off against 0.38, though 70% of those measured at 0.2 eV or more had the right sign. The works were compared with those of 62 pairs, mostly from liquid drops on ceramics or glass and then raised by 28% (the median by which the solid metals' calculated surface energies exceed their liquids' measured surface tensions), and were 0.76 J/m² too high on average, most of all on nitrides, SiC and diamond, and their differences were worse than predicting none (1.04 against 0.54 J/m²). The dipole is unchecked. Where two metals' barriers were calculated to differ by 0.65 eV or more, the measured difference was typically a third of that, so a ranking of metals is the calculation's, and may not hold in real contacts. The 25 electron barriers that were calculated at 0.6 eV or less, with 1.5 eV or more for holes, were 0.5 eV too low on average. About a fifth of the library was added after this comparison: most of its magnets, ordered alloys and semimetals, every crystal of over 24 atoms, and those with Pr, Nd or a noble gas. Eleven electron barriers with those metals, seven of them Cr's, were then 0.77 eV off, or 0.43 without Cr on BN, which was 2.2 eV too low. Three more were stopped unfinished.", "properties": {"electron barrier": {"bar": "missed, with an error in a change of substrate of 0.63 eV, against a bar of 0.40 and 1.31 for predicting no change", "least_change_taken_as_resolved": "0.65 eV"}, "hole barrier": {"bar": "missed, with an error in a change of substrate of 0.80 eV, against a bar of 0.40 and 1.71 for predicting no change", "least_change_taken_as_resolved": "0.8 eV"}}, "failed": {"a barrier's change between two metals on one substrate": "an error of 0.44 eV, against a bar of 0.40 and 0.38 for predicting no change", "work of separation": "an error in a change of 1.04 J/m², against a bar of 0.45 and 0.54 for predicting no change"}}, "known_limit": "Against measurements of liquid metals on crystals with a gap, this method's works of separation did worse than predicting no change. They are those of ideal, clean faces, and can be many times the measured ones, above all on diamond, SiC and nitrides. Our DFT code often warns that a k-mesh, which is shifted off Γ, lacks the crystal's symmetry. For 107 bulk crystals with that warning, the HSE06 gaps were within 0.1 eV of VASP's. Its effect on the slabs is untested.", "warnings": ["Nothing tests how far the two crystals would react in time, or whether this interface could be grown. Other faces, endings or oxygen contents can give very different values."], "substrate": {"formula": "Ca4As2O", "space_group": "I4/mmm", "lattice_lengths_A": [4.53, 4.53, 15.358], "face": "(001)", "cells_in_the_ending": 1, "outer_planes_before_relaxing": "Ca, As at 0.5 Å, Ca₂O at 2.6 Å", "on_the_relaxed_bare_face": "each element's outermost atom lies at a depth of 0.0 Å for Ca, 0.4 Å for As and 2.5 Å for O", "hse06_gap_eV": 1.86, "r2scan_rvv10_gap_without_spin_orbit_coupling_eV": 1.55, "spin_orbit_coupling_included": true, "bare_ionisation_energy_eV": 3.9, "bare_electron_affinity_eV": 2.04}, "film": {"formula": "CoPt", "space_group": "P4/mmm", "lattice_lengths_A": [2.672, 2.672, 3.711], "face": "(101)", "cells_in_the_ending": 1, "outer_planes_before_relaxing": "CoPt, CoPt at 2.2 Å", "on_the_relaxed_bare_face": "each element's outermost atom lies at a depth of 0.0 Å for Pt and 0.1 Å for Co", "note": "The lattice lengths are the unstrained crystal's, and the bare levels the strained film's.", "bare_work_function_eV": 5.1}, "fit": "5 cells of CoPt(101) on 3 of Ca₄As₂O(001), with [10-1] along [010], in 61.6 Å² and 123 atoms; the film is strained by +1.7% and −0.9% in the plane and −0.4% along its normal", "values": {"electron_barrier_eV": 0.56, "hole_barrier_eV": 1.29, "work_of_separation_J_per_m2": 1.63, "shortest_distance_across_A": 2.65, "interface_dipole_eV": 2.49}, "standard_errors": {}, "definitions": {"electron_barrier_eV": "The substrate's conduction edge less the Fermi level.", "hole_barrier_eV": "The Fermi level less the substrate's valence edge.", "work_of_separation_J_per_m2": "The energy to part the interface into two relaxed slabs, with the film still strained.", "shortest_distance_across_A": "The shortest distance between an atom of the substrate and one of the film.", "interface_dipole_eV": "How far joining raises the film's levels against the substrate's, from where a common vacuum level puts them."}, "search": ["the learned potential PET-MAD, with D3's dispersion, relaxed 32 placings, and has a work of separation of 2.04 J/m² for this one", "Ca₄As₂O ends, before relaxing and in one cell of its face, in Ca, As at 0.5 Å, Ca₂O at 2.6 Å", "CoPt ends, before relaxing and in one cell of its face, in CoPt, CoPt at 2.2 Å", "CoPt's (101) is (111) on the fcc-like axes that are often used for it", "the potential has no spin, and was given Ni in place of Co", "in the search, ferromagnetic CoPt kept its bulk's structure throughout"], "other_endings": [], "bonding": "shortest distance across 2.65 Å (Pt–As, the film's atom first); contacts within 1.17 times their covalent radii and 0.7 Å of both atoms' shortest: Pt–As 6.5 per nm² at 2.65–2.97 Å, Co–Ca 9.7 per nm² at 2.74–3.32 Å, Pt–Ca 8.1 per nm² at 2.78–3.10 Å", "structure": {"cell_A": [[4.53, 0.0, 0.0], [0.0, 13.591, 0.0], [0.0, 0.0, 48.0]], "symbols": "Ca As Ca Ca O As Ca Ca As Ca Ca O As Ca Ca As Ca Ca O As Ca Ca As Ca Ca O As Ca Ca As Ca Ca O As Ca Ca As Ca Ca O As Ca Ca As Ca Ca O As Ca Ca As Ca Ca O As Ca Ca As Ca Ca O As Ca Co Pt Co Pt Co Pt Co Pt Co Pt Co Pt Co Pt Co Pt Co Pt Co Pt Co Pt Co Pt Co Pt Co Pt Co Pt Co Pt Co Pt Co Pt Co Pt Co Pt Co Pt Co Pt Co Pt Co Pt Co Pt Co Pt Co Pt Co Pt Co Pt Co Pt", "substrate_atoms": 63, "positions_from_the_learned_potential_A": [[0.0, 0.0, 7.37], [2.26, 2.26, 7.77], [2.26, 0.0, 9.89], [4.53, 2.27, 9.89], [4.53, 13.59, 9.84], [2.27, 2.27, 11.99], [0.0, 0.0, 12.52], [2.27, 2.27, 14.93], [0.0, 0.0, 15.46], [0.0, 2.27, 17.56], [2.27, 0.0, 17.56], [2.27, 2.27, 17.56], [4.53, 4.53, 19.67], [2.27, 2.27, 20.19], [0.0, 0.0, 22.61], [2.27, 2.27, 23.14], [2.28, 13.59, 25.17], [4.52, 2.27, 25.17], [0.01, 13.58, 25.13], [2.29, 2.25, 27.45], [4.4, 4.52, 27.59], [0.0, 4.53, 7.37], [2.26, 6.79, 7.77], [2.26, 4.53, 9.89], [4.53, 6.8, 9.89], [4.53, 4.53, 9.84], [2.27, 6.8, 11.99], [0.0, 4.53, 12.52], [2.27, 6.8, 14.93], [0.0, 4.53, 15.46], [0.0, 6.8, 17.56], [2.27, 4.53, 17.56], [2.27, 6.8, 17.56], [4.53, 9.06, 19.67], [2.27, 6.8, 20.19], [0.0, 4.53, 22.61], [2.27, 6.8, 23.14], [2.23, 4.53, 25.18], [4.53, 6.79, 25.18], [4.5, 4.53, 25.12], [2.3, 6.81, 27.46], [0.06, 9.01, 27.59], [0.0, 9.06, 7.37], [2.26, 11.32, 7.77], [2.26, 9.06, 9.89], [4.53, 11.33, 9.89], [4.53, 9.06, 9.84], [2.27, 11.33, 11.99], [0.0, 9.06, 12.52], [2.27, 11.33, 14.93], [0.0, 9.06, 15.46], [0.0, 11.33, 17.56], [2.27, 9.06, 17.56], [2.27, 11.33, 17.56], [4.53, 13.59, 19.67], [2.27, 11.33, 20.19], [0.0, 9.06, 22.61], [2.27, 11.33, 23.14], [2.28, 9.06, 25.17], [0.01, 11.33, 25.21], [0.02, 9.06, 25.13], [2.3, 11.33, 27.57], [0.04, 0.05, 27.59], [0.36, 3.2, 40.63], [2.63, 4.56, 40.63], [1.91, 3.2, 38.47], [4.17, 4.56, 38.47], [3.46, 3.2, 36.31], [1.19, 4.56, 36.31], [0.47, 3.2, 34.16], [2.74, 4.56, 34.16], [2.02, 3.2, 32.0], [4.28, 4.56, 32.0], [3.56, 3.2, 29.84], [1.3, 4.56, 29.84], [0.36, 5.91, 40.63], [2.63, 7.27, 40.63], [1.91, 5.91, 38.47], [4.17, 7.27, 38.47], [3.46, 5.91, 36.31], [1.19, 7.27, 36.31], [0.47, 5.91, 34.16], [2.74, 7.27, 34.16], [2.02, 5.91, 32.0], [4.28, 7.27, 32.0], [3.56, 5.91, 29.84], [1.3, 7.27, 29.84], [0.36, 8.63, 40.63], [2.63, 9.99, 40.63], [1.91, 8.63, 38.47], [4.17, 9.99, 38.47], [3.46, 8.63, 36.31], [1.19, 9.99, 36.31], [0.47, 8.63, 34.16], [2.74, 9.99, 34.16], [2.02, 8.63, 32.0], [4.28, 9.99, 32.0], [3.56, 8.63, 29.84], [1.3, 9.99, 29.84], [0.36, 11.35, 40.63], [2.63, 12.71, 40.63], [1.91, 11.35, 38.47], [4.17, 12.71, 38.47], [3.46, 11.35, 36.31], [1.19, 12.71, 36.31], [0.47, 11.35, 34.16], [2.74, 12.71, 34.16], [2.02, 11.35, 32.0], [4.28, 12.71, 32.0], [3.56, 11.35, 29.84], [1.3, 12.71, 29.84], [0.36, 0.48, 40.63], [2.63, 1.84, 40.63], [1.91, 0.48, 38.47], [4.17, 1.84, 38.47], [3.46, 0.48, 36.31], [1.19, 1.84, 36.31], [0.47, 0.48, 34.16], [2.74, 1.84, 34.16], [2.02, 0.48, 32.0], [4.28, 1.84, 32.0], [3.56, 0.48, 29.84], [1.3, 1.84, 29.84]], "relaxed_positions_A": [[0.0, 0.0, 7.37], [2.26, 2.26, 7.77], [2.26, 0.0, 9.89], [4.53, 2.27, 9.89], [4.53, 13.59, 9.84], [2.27, 2.27, 11.99], [0.0, 0.0, 12.52], [2.27, 2.27, 14.93], [0.0, 0.0, 15.46], [0.0, 2.27, 17.56], [2.27, 0.0, 17.56], [2.27, 2.27, 17.56], [4.53, 4.53, 19.67], [2.27, 2.27, 20.19], [0.0, 0.0, 22.61], [2.27, 2.27, 23.14], [2.23, 13.59, 25.16], [4.49, 2.27, 25.17], [-0.03, 13.58, 25.1], [2.19, 2.25, 27.27], [4.44, 4.53, 27.67], [0.0, 4.53, 7.37], [2.26, 6.79, 7.77], [2.26, 4.53, 9.89], [4.53, 6.8, 9.89], [4.53, 4.53, 9.84], [2.27, 6.8, 11.99], [0.0, 4.53, 12.52], [2.27, 6.8, 14.93], [0.0, 4.53, 15.46], [0.0, 6.8, 17.56], [2.27, 4.53, 17.56], [2.27, 6.8, 17.56], [4.53, 9.06, 19.67], [2.27, 6.8, 20.19], [0.0, 4.53, 22.61], [2.27, 6.8, 23.14], [2.22, 4.53, 25.18], [4.5, 6.8, 25.17], [4.48, 4.53, 25.1], [2.2, 6.81, 27.28], [-0.06, 9.03, 27.64], [0.0, 9.06, 7.37], [2.26, 11.32, 7.77], [2.26, 9.06, 9.89], [4.53, 11.33, 9.89], [4.53, 9.06, 9.84], [2.27, 11.33, 11.99], [0.0, 9.06, 12.52], [2.27, 11.33, 14.93], [0.0, 9.06, 15.46], [0.0, 11.33, 17.56], [2.27, 9.06, 17.56], [2.27, 11.33, 17.56], [4.53, 13.59, 19.67], [2.27, 11.33, 20.19], [0.0, 9.06, 22.61], [2.27, 11.33, 23.14], [2.24, 9.07, 25.16], [-0.02, 11.33, 25.2], [-0.03, 9.07, 25.1], [2.21, 11.33, 27.37], [-0.06, 0.03, 27.65], [0.43, 3.19, 40.73], [2.7, 4.55, 40.73], [1.98, 3.19, 38.57], [4.24, 4.55, 38.57], [3.53, 3.19, 36.41], [1.26, 4.55, 36.41], [0.52, 3.21, 34.27], [2.8, 4.55, 34.25], [2.07, 3.18, 32.08], [4.32, 4.56, 32.07], [3.55, 3.1, 30.05], [1.46, 4.57, 29.98], [0.43, 5.91, 40.73], [2.7, 7.27, 40.73], [1.98, 5.91, 38.57], [4.24, 7.27, 38.57], [3.53, 5.91, 36.41], [1.26, 7.27, 36.41], [0.52, 5.88, 34.27], [2.8, 7.27, 34.25], [2.08, 5.95, 32.1], [4.43, 7.26, 32.12], [3.55, 6.03, 30.04], [1.31, 7.26, 29.75], [0.43, 8.63, 40.73], [2.7, 9.99, 40.73], [1.98, 8.63, 38.57], [4.24, 9.99, 38.57], [3.53, 8.63, 36.41], [1.26, 9.99, 36.41], [0.53, 8.66, 34.26], [2.81, 9.99, 34.24], [2.05, 8.66, 32.07], [4.34, 10.0, 32.06], [3.52, 8.53, 30.16], [1.44, 10.02, 29.88], [0.43, 11.35, 40.73], [2.7, 12.7, 40.73], [1.98, 11.35, 38.57], [4.24, 12.7, 38.57], [3.53, 11.35, 36.41], [1.26, 12.7, 36.41], [0.53, 11.34, 34.24], [2.81, 12.71, 34.25], [2.05, 11.35, 32.1], [4.34, 12.71, 32.06], [3.63, 11.35, 29.87], [1.45, 12.7, 29.89], [0.43, 0.47, 40.73], [2.7, 1.83, 40.73], [1.98, 0.47, 38.57], [4.24, 1.83, 38.57], [3.53, 0.47, 36.41], [1.26, 1.83, 36.41], [0.52, 0.46, 34.26], [2.8, 1.82, 34.24], [2.05, 0.46, 32.07], [4.43, 1.84, 32.12], [3.53, 0.61, 30.15], [1.31, 1.86, 29.74]], "largest_force_eV_per_A": 0.06}, "run_times": ["structure search with the learned potential PET-MAD and D3 (123 atoms): 118 s on 16 vCPUs (Intel Xeon).", "r²SCAN+rVV10 potentials and edges of a bulk crystal in our DFT code (7 atoms): 5 s on 16 vCPUs (AMD EPYC).", "HSE06 band edges of a bulk crystal in our DFT code (7 atoms): 9 s on 16 vCPUs (AMD EPYC).", "r²SCAN+rVV10 relaxation of a slab in our DFT code, 4 runs (60 to 123 atoms): 66 to 4,978 s each on 16 vCPUs (Intel Xeon).", "r²SCAN+rVV10 single point of a slab in our DFT code (123 atoms): 2,146 s on 60 vCPUs (AMD EPYC).", "r²SCAN+rVV10 single point of a slab in our DFT code, 2 runs (60 to 63 atoms): 210 to 321 s each on 16 vCPUs (Intel Xeon)."]}